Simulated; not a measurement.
{"material": "Im-3m Fe(110) on F-43m AlP(110)", "family": "metals on semiconductors and insulators", "design": {"substrate": "AlP", "film": "Fe", "fit": 1}, "method": "One abrupt interface between two stoichiometric slabs in vacuum, at 0 K, with the film strained to the substrate. Indices are on the axes of each space group's standard setting. Each crystal was relaxed beforehand in r²SCAN+rVV10 in VASP. The learned potential PET-MAD ranked its faces and endings, and with D3 chose the arrangement, and but for magnetic metals and some other magnets set the film's thinning and inner displacements and each slab's far face, which DFT holds as they are. r²SCAN+rVV10 in our DFT code (PAW, 480 eV, dipole correction) relaxed up to 6 Å on each side of the interface, and the same atoms of each slab alone, for up to three pairs of endings. The values are those of the pair with the highest work of separation less the cost of its two cuts, which is the potential's less what the bare slabs gain in DFT. Band edges are those of the unstrained bulk crystals in HSE06, plus any spin–orbit shift from r²SCAN in VASP, lined up by the atoms' potentials in each slab's middle, and followed to the interface along any field there.", "check_against_measurements": {"summary": "The barriers were compared with published measurements on 249 pairs, whatever face was measured and with a pair's two barriers related by its measured gap, and were 0.45 eV off for electrons and 0.53 for holes (root mean square), with the largest misses on wide gaps. Their differences between two substrates under one metal beat predicting none, though for electrons only narrowly without the gaps of over 5 eV, but those between two metals on one substrate didn't: they were 0.44 eV off against 0.38, though 70% of those measured at 0.2 eV or more had the right sign. The works were compared with those of 62 pairs, mostly from liquid drops on ceramics or glass and then raised by 28% (the median by which the solid metals' calculated surface energies exceed their liquids' measured surface tensions), and were 0.76 J/m² too high on average, most of all on nitrides, SiC and diamond, and their differences were worse than predicting none (1.04 against 0.54 J/m²). The dipole is unchecked. Where two metals' barriers were calculated to differ by 0.65 eV or more, the measured difference was typically a third of that, so a ranking of metals is the calculation's, and may not hold in real contacts. The 25 electron barriers that were calculated at 0.6 eV or less, with 1.5 eV or more for holes, were 0.5 eV too low on average. About a fifth of the library was added after this comparison: most of its magnets, ordered alloys and semimetals, every crystal of over 24 atoms, and those with Pr, Nd or a noble gas. Eleven electron barriers with those metals, seven of them Cr's, were then 0.77 eV off, or 0.43 without Cr on BN, which was 2.2 eV too low. Three more were stopped unfinished.", "properties": {"electron barrier": {"bar": "missed, with an error in a change of substrate of 0.63 eV, against a bar of 0.40 and 1.31 for predicting no change", "least_change_taken_as_resolved": "0.65 eV"}, "hole barrier": {"bar": "missed, with an error in a change of substrate of 0.80 eV, against a bar of 0.40 and 1.71 for predicting no change", "least_change_taken_as_resolved": "0.8 eV"}}, "failed": {"a barrier's change between two metals on one substrate": "an error of 0.44 eV, against a bar of 0.40 and 0.38 for predicting no change", "work of separation": "an error in a change of 1.04 J/m², against a bar of 0.45 and 0.54 for predicting no change"}}, "known_limit": "Against measurements of liquid metals on crystals with a gap, this method's works of separation did worse than predicting no change. They are those of ideal, clean faces, and can be many times the measured ones, above all on diamond, SiC and nitrides. Our DFT code often warns that a k-mesh, which is shifted off Γ, lacks the crystal's symmetry. For 107 bulk crystals with that warning, the HSE06 gaps were within 0.1 eV of VASP's. Its effect on the slabs is untested.", "warnings": ["Nothing tests how far the two crystals would react in time, or whether this interface could be grown. Other faces, endings or oxygen contents can give very different values."], "substrate": {"formula": "AlP", "space_group": "F-43m", "lattice_lengths_A": [5.464, 5.464, 5.464], "face": "(110)", "cells_in_the_ending": 1, "outer_planes_before_relaxing": "AlP, AlP at 1.9 Å", "on_the_relaxed_bare_face": "each element's outermost atom lies at a depth of 0.0 Å for P and 0.6 Å for Al", "hse06_gap_eV": 2.27, "r2scan_rvv10_gap_without_spin_orbit_coupling_eV": 1.86, "spin_orbit_coupling_included": false, "bare_ionisation_energy_eV": 6.28, "bare_electron_affinity_eV": 4.02}, "film": {"formula": "Fe", "space_group": "Im-3m", "lattice_lengths_A": [2.855, 2.855, 2.855], "face": "(110)", "cells_in_the_ending": 1, "outer_planes_before_relaxing": "Fe, Fe at 2.0 Å", "note": "The lattice lengths are the unstrained crystal's, and the bare levels the strained film's.", "bare_work_function_eV": 5.18}, "fit": "4 cells of Fe(110) on 1 of AlP(110), with [1-10] along [1-10], in 21.1 Å² and 44 atoms; the film is strained by −4.3% and −4.3% in the plane and +4.8% along its normal", "values": {"electron_barrier_eV": 0.57, "hole_barrier_eV": 1.7, "work_of_separation_J_per_m2": 2.91, "shortest_distance_across_A": 2.31, "interface_dipole_eV": 0.6}, "standard_errors": {}, "definitions": {"electron_barrier_eV": "The substrate's conduction edge less the Fermi level.", "hole_barrier_eV": "The Fermi level less the substrate's valence edge.", "work_of_separation_J_per_m2": "The energy to part the interface into two relaxed slabs, with the film still strained.", "shortest_distance_across_A": "The shortest distance between an atom of the substrate and one of the film.", "interface_dipole_eV": "How far joining raises the film's levels against the substrate's, from where a common vacuum level puts them."}, "search": ["the learned potential PET-MAD, with D3's dispersion, relaxed 32 placings, and has a work of separation of 3.28 J/m² for this one", "AlP ends, before relaxing and in one cell of its face, in AlP, AlP at 1.9 Å", "the potential has no spin, and was given Cr in place of Fe", "in the search, ferromagnetic Fe kept its bulk's structure throughout"], "other_endings": [], "bonding": "shortest distance across 2.31 Å (Fe–P, the film's atom first); contacts within 1.17 times their covalent radii and 0.7 Å of both atoms' shortest: Fe–P 19.0 per nm² at 2.31–2.66 Å, Fe–Al 19.0 per nm² at 2.43–2.75 Å", "structure": {"cell_A": [[3.863, 0.0, 0.0], [0.0, 5.464, 0.0], [0.0, 0.0, 43.2]], "symbols": "Al P Al P Al P Al P Al P Al P Al P Al P Al P Al P Fe Fe Fe Fe Fe Fe Fe Fe Fe Fe Fe Fe Fe Fe Fe Fe Fe Fe Fe Fe Fe Fe Fe Fe", "substrate_atoms": 20, "positions_from_the_learned_potential_A": [[1.93, 2.33, 7.13], [3.86, 1.22, 6.52], [3.86, 0.0, 8.54], [1.93, 4.1, 8.64], [1.93, 2.72, 10.58], [0.0, 1.34, 10.54], [0.0, 0.0, 12.48], [1.93, 4.1, 12.48], [1.93, 2.73, 14.41], [0.0, 1.37, 14.41], [0.0, 0.0, 16.35], [1.93, 4.1, 16.35], [1.93, 2.73, 18.28], [0.0, 1.37, 18.28], [0.0, 5.45, 20.17], [1.94, 4.09, 20.23], [1.93, 2.73, 22.16], [0.0, 1.37, 22.08], [3.86, 0.1, 24.03], [1.93, 3.92, 24.24], [1.87, 4.04, 36.68], [1.87, 2.67, 34.56], [1.87, 4.04, 32.45], [1.87, 2.67, 30.34], [1.87, 4.04, 28.22], [1.87, 2.67, 26.11], [3.8, 5.41, 36.68], [3.8, 4.04, 34.56], [3.8, 5.41, 32.45], [3.8, 4.04, 30.34], [3.8, 5.41, 28.22], [3.8, 4.04, 26.11], [1.87, 1.31, 36.68], [1.87, 5.41, 34.56], [1.87, 1.31, 32.45], [1.87, 5.41, 30.34], [1.87, 1.31, 28.22], [1.87, 5.41, 26.11], [3.8, 2.67, 36.68], [3.8, 1.31, 34.56], [3.8, 2.67, 32.45], [3.8, 1.31, 30.34], [3.8, 2.67, 28.22], [3.8, 1.31, 26.11]], "relaxed_positions_A": [[1.93, 2.33, 7.13], [3.86, 1.22, 6.52], [3.86, 0.0, 8.54], [1.93, 4.1, 8.64], [1.93, 2.72, 10.58], [0.0, 1.34, 10.54], [0.0, 0.0, 12.48], [1.93, 4.1, 12.48], [1.93, 2.73, 14.41], [0.0, 1.37, 14.41], [0.0, 0.0, 16.35], [1.93, 4.1, 16.35], [1.93, 2.73, 18.28], [0.0, 1.37, 18.28], [-0.01, 5.46, 20.21], [1.92, 4.09, 20.23], [1.91, 2.74, 22.18], [-0.02, 1.38, 22.12], [3.83, 0.15, 24.11], [1.9, 3.98, 24.22], [1.88, 4.04, 36.57], [1.88, 2.67, 34.46], [1.88, 4.04, 32.34], [1.88, 2.67, 30.27], [1.88, 4.03, 28.17], [1.89, 2.6, 26.07], [3.81, 5.4, 36.57], [3.81, 4.04, 34.46], [3.81, 5.4, 32.34], [3.81, 4.04, 30.27], [3.82, 5.38, 28.2], [3.82, 3.96, 26.04], [1.88, 1.31, 36.57], [1.88, 5.4, 34.46], [1.88, 1.31, 32.34], [1.88, 5.4, 30.27], [1.88, 1.3, 28.19], [1.89, 5.45, 26.06], [3.81, 2.67, 36.57], [3.81, 1.31, 34.46], [3.81, 2.67, 32.34], [3.81, 1.3, 30.27], [3.82, 2.68, 28.2], [3.82, 1.31, 26.25]], "largest_force_eV_per_A": 0.097}, "run_times": ["structure search with the learned potential PET-MAD and D3 (44 atoms): 119 s on 16 vCPUs (AMD EPYC).", "r²SCAN+rVV10 potentials and edges of a bulk crystal in our DFT code (2 atoms): 12 s on 16 vCPUs (AMD EPYC).", "HSE06 band edges of a bulk crystal in our DFT code (2 atoms): 4 s on 16 vCPUs (AMD EPYC).", "r²SCAN+rVV10 relaxation of a slab in our DFT code, 3 runs (20 to 44 atoms): 16 to 419 s each on 16 vCPUs (AMD EPYC).", "r²SCAN+rVV10 single point of a slab in our DFT code, 3 runs (20 to 44 atoms): 12 to 147 s each on 16 vCPUs (AMD EPYC)."]}